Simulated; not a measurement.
{"material": "P6₃/mmc WS₂(0001) on P6₃mc CdSe(10-10)", "family": "junctions of semiconductors and insulators", "design": {"substrate": "CdSe", "film": "WS2", "fit": 1}, "method": "One abrupt interface between two stoichiometric slabs in vacuum, at 0 K, with the film strained to the substrate. Indices are on the axes of each space group's standard setting. Each crystal was relaxed beforehand in r²SCAN+rVV10 in VASP. The learned potential PET-MAD ranked its faces and endings, and with D3 chose the arrangement, and but for magnetic metals and some other magnets set the film's thinning and inner displacements and each slab's far face, which DFT holds as they are. r²SCAN+rVV10 in our DFT code (PAW, 480 eV, dipole correction) relaxed up to 6 Å on each side of the interface, and the same atoms of each slab alone, for up to three pairs of endings. The values are those of the pair with the highest work of separation less the cost of its two cuts, which is the potential's less what the bare slabs gain in DFT. Band edges are those of the unstrained bulk crystals in HSE06, plus any spin–orbit shift from r²SCAN in VASP, lined up by the atoms' potentials in each slab's middle, and followed to the interface along any field there.", "check_against_measurements": {"summary": "The valence offsets were compared with published measurements on 103 pairs, whatever face was measured, and the conduction offsets on 40, many of them derived from measured gaps. They were 0.91 and 0.93 eV off (root mean square). Half of the valence offsets were within 0.38 eV, but 19 missed by over 1 eV, and the worst by 3.9 eV. Sorted afterwards, those with a face that is said to be made neutral by a partly filled plane, or with a warning of a field, did no better than predicting no change, and those with a gap of over 6 eV were about 1.2 eV off. The work and the dipole are unchecked. About a fifth of the library was added after this comparison: most of its magnets, ordered alloys and semimetals, every crystal of over 24 atoms, and those with Pr, Nd or a noble gas.", "properties": {"valence offset": {"bar": "missed, with a mean error in a change of 0.92 eV, against a bar of 0.35 and 1.76 for predicting no change", "least_change_taken_as_resolved": "0.95 eV"}, "conduction offset": {"bar": "missed, with a mean error in a change of 0.70 eV, against a bar of 0.35 and 1.42 for predicting no change", "least_change_taken_as_resolved": "0.95 eV"}}}, "warnings": ["Nothing tests how far the two crystals would react in time, or whether this interface could be grown. Other faces, endings or oxygen contents can give very different values."], "caution": "Some of these results are doubtful; see the notes after them.", "substrate": {"formula": "CdSe", "space_group": "P6_3mc", "lattice_lengths_A": [4.328, 4.328, 7.049], "face": "(10-10)", "cells_in_the_ending": 1, "outer_planes_before_relaxing": "CdSe, CdSe at 1.2 Å", "on_the_relaxed_bare_face": "each element's outermost atom lies at a depth of 0.0 Å for Se and 0.8 Å for Cd", "hse06_gap_eV": 1.46, "r2scan_rvv10_gap_without_spin_orbit_coupling_eV": 1.08, "spin_orbit_coupling_included": true, "bare_ionisation_energy_eV": 6.23, "bare_electron_affinity_eV": 4.77}, "film": {"formula": "WS2", "space_group": "P6_3/mmc", "lattice_lengths_A": [3.167, 3.167, 12.419], "face": "(0001)", "cells_in_the_ending": 1, "outer_planes_before_relaxing": "S, W at 1.6 Å", "on_the_relaxed_bare_face": "each element's outermost atom lies at a depth of 0.0 Å for S and 1.6 Å for W", "note": "The lattice lengths are the unstrained crystal's, and the bare levels the strained film's.", "hse06_gap_eV": 1.5, "r2scan_rvv10_gap_without_spin_orbit_coupling_eV": 1.11, "spin_orbit_coupling_included": true, "bare_ionisation_energy_eV": 5.45, "bare_electron_affinity_eV": 3.95}, "fit": "7 cells of WS₂(0001) on 2 of CdSe(10-10), with [1-540] along [1-21-3], in 61.0 Å² and 132 atoms; the film is strained by +3.3% and −2.9% in the plane and +0.6% along its normal", "values": {"valence_offset_eV": 0.52, "conduction_offset_eV": 0.57, "work_of_separation_J_per_m2": 0.26, "shortest_distance_across_A": 3.28, "interface_dipole_eV": -0.25, "alignment": "staggered (type II), with the lower conduction edge in CdSe and the higher valence edge in WS₂"}, "standard_errors": {}, "definitions": {"valence_offset_eV": "The film's valence edge less the substrate's.", "conduction_offset_eV": "The film's conduction edge less the substrate's.", "work_of_separation_J_per_m2": "The energy to part the interface into two relaxed slabs, with the film still strained.", "shortest_distance_across_A": "The shortest distance between an atom of the substrate and one of the film.", "interface_dipole_eV": "How far joining raises the film's levels against the substrate's, from where a common vacuum level puts them."}, "search": ["the learned potential PET-MAD, with D3's dispersion, relaxed 32 placings, and has a work of separation of 0.30 J/m² for this one", "CdSe ends, before relaxing and in one cell of its face, in CdSe, CdSe at 1.2 Å", "WS₂ ends, before relaxing and in one cell of its face, in S, W at 1.6 Å"], "other_endings": [], "bonding": "shortest distance across 3.28 Å (S–Se, the film's atom first); contacts within 1.17 times their covalent radii and 0.7 Å of both atoms' shortest: none", "structure": {"cell_A": [[4.328, 7.049, 0.0], [-4.328, 7.049, 0.0], [0.0, 0.0, 60.48]], "symbols": "Cd Se Cd Se Cd Se Cd Se Cd Se Cd Se Cd Se Cd Se Cd Se Cd Se Cd Se Cd Se Cd Se Cd Se Cd Se Cd Se Cd Se Cd Se Cd Se Cd Se Cd Se Cd Se Cd Se Cd Se S W S S W S S W S S W S S W S S W S S W S S W S S W S S W S S W S S W S S W S S W S S W S S W S S W S S W S S W S S W S S W S S W S S W S S W S S W S S W S S W S S W S", "substrate_atoms": 48, "positions_from_the_learned_potential_A": [[2.17, 6.54, 8.7], [2.16, 4.15, 7.87], [0.0, 3.52, 9.21], [0.0, 0.8, 9.33], [0.0, 14.05, 11.85], [-0.0, 11.4, 11.77], [-2.16, 10.57, 13.04], [-2.16, 7.92, 13.04], [2.16, 7.05, 15.54], [2.16, 4.39, 15.54], [0.0, 3.52, 16.79], [0.0, 0.87, 16.79], [-0.0, 14.1, 19.29], [-0.0, 11.44, 19.29], [-2.16, 10.57, 20.54], [-2.16, 7.92, 20.54], [2.16, 7.05, 23.04], [2.16, 4.39, 23.04], [0.01, 3.53, 24.3], [0.0, 0.88, 24.26], [0.02, 0.05, 26.77], [-0.07, 11.43, 26.83], [-2.19, 10.15, 27.74], [-2.12, 7.64, 28.07], [-2.16, 6.54, 8.7], [-2.16, 4.15, 7.87], [0.0, 10.57, 9.21], [0.0, 7.85, 9.33], [0.0, 7.0, 11.85], [-0.0, 4.35, 11.77], [2.16, 10.57, 13.04], [2.16, 7.92, 13.04], [-2.16, 7.05, 15.54], [-2.16, 4.39, 15.54], [0.0, 10.57, 16.79], [0.0, 7.92, 16.79], [-0.0, 7.05, 19.29], [-0.0, 4.39, 19.29], [2.16, 10.57, 20.54], [2.16, 7.92, 20.54], [-2.16, 7.05, 23.04], [-2.16, 4.39, 23.04], [-0.01, 10.6, 24.3], [-0.0, 7.94, 24.23], [0.03, 7.1, 26.72], [0.03, 4.38, 26.83], [2.15, 10.25, 27.51], [2.17, 7.78, 28.02], [0.16, 2.15, 52.61], [-2.32, 8.87, 51.05], [0.17, 2.15, 49.49], [-2.32, 8.88, 46.43], [0.16, 2.16, 44.87], [-2.32, 8.88, 43.31], [0.16, 2.16, 40.19], [-2.32, 8.88, 38.62], [0.16, 2.16, 37.06], [-3.51, 7.48, 34.07], [3.3, 7.8, 32.52], [-3.53, 7.47, 30.96], [-1.69, 7.19, 52.61], [0.15, 6.86, 51.05], [-1.69, 7.18, 49.49], [0.15, 6.86, 46.43], [-1.69, 7.19, 44.87], [0.15, 6.86, 43.31], [-1.69, 7.2, 40.19], [0.15, 6.87, 38.62], [-1.69, 7.2, 37.06], [-1.04, 5.46, 34.06], [-2.88, 5.79, 32.51], [-1.04, 5.47, 30.94], [-0.45, 13.23, 52.61], [-2.94, 5.85, 51.05], [-0.45, 13.23, 49.49], [-2.94, 5.86, 46.43], [-0.46, 13.23, 44.87], [-2.94, 5.86, 43.31], [-0.46, 13.24, 40.19], [-2.94, 5.86, 38.62], [-0.45, 13.24, 37.06], [0.2, 11.5, 34.07], [2.69, 4.77, 32.51], [0.2, 11.5, 30.94], [-2.31, 4.16, 52.61], [-0.46, 3.84, 51.05], [-2.31, 4.16, 49.49], [-0.47, 3.84, 46.43], [-2.31, 4.17, 44.87], [-0.47, 3.84, 43.31], [-2.31, 4.18, 40.19], [-0.47, 3.85, 38.62], [-2.31, 4.18, 37.06], [2.68, 9.5, 34.07], [0.83, 9.82, 32.51], [2.68, 9.5, 30.95], [-1.07, 10.21, 52.61], [0.77, 9.88, 51.05], [-1.07, 10.2, 49.49], [0.77, 9.89, 46.43], [-1.08, 10.21, 44.87], [0.77, 9.89, 43.31], [-1.07, 10.22, 40.19], [0.77, 9.89, 38.62], [-1.07, 10.22, 37.06], [-0.42, 8.48, 34.07], [-2.26, 8.81, 32.5], [-0.4, 8.48, 30.95], [1.4, 8.19, 52.61], [3.25, 7.86, 51.05], [1.4, 8.19, 49.49], [3.24, 7.87, 46.43], [1.4, 8.2, 44.87], [3.24, 7.87, 43.31], [1.4, 8.2, 40.19], [3.24, 7.88, 38.62], [1.4, 8.2, 37.06], [2.05, 6.46, 34.08], [0.21, 6.79, 32.51], [2.06, 6.45, 30.97], [0.78, 5.17, 52.61], [2.63, 4.84, 51.05], [0.79, 5.17, 49.49], [2.62, 4.85, 46.43], [0.78, 5.18, 44.87], [2.62, 4.85, 43.31], [0.78, 5.18, 40.19], [2.63, 4.86, 38.62], [0.78, 5.18, 37.06], [1.44, 3.44, 34.06], [-0.4, 3.78, 32.5], [1.45, 3.45, 30.93]], "relaxed_positions_A": [[2.17, 6.54, 8.7], [2.16, 4.15, 7.87], [0.0, 3.52, 9.21], [0.0, 0.8, 9.33], [0.0, 14.05, 11.85], [-0.0, 11.4, 11.77], [-2.16, 10.57, 13.04], [-2.16, 7.92, 13.04], [2.16, 7.05, 15.54], [2.16, 4.39, 15.54], [0.0, 3.52, 16.79], [0.0, 0.87, 16.79], [0.0, 14.1, 19.29], [0.0, 11.44, 19.29], [-2.16, 10.57, 20.54], [-2.16, 7.92, 20.54], [2.16, 7.05, 23.04], [2.16, 4.39, 23.04], [0.0, 3.53, 24.28], [0.0, 0.88, 24.24], [0.02, 0.05, 26.75], [-0.06, 11.44, 26.82], [-2.18, 10.13, 27.61], [-2.12, 7.64, 28.05], [-2.16, 6.54, 8.7], [-2.16, 4.15, 7.87], [0.0, 10.57, 9.21], [0.0, 7.85, 9.33], [0.0, 7.0, 11.85], [-0.0, 4.35, 11.77], [2.16, 10.57, 13.04], [2.16, 7.92, 13.04], [-2.16, 7.05, 15.54], [-2.16, 4.39, 15.54], [0.0, 10.57, 16.79], [0.0, 7.92, 16.79], [0.0, 7.05, 19.29], [0.0, 4.39, 19.29], [2.16, 10.57, 20.54], [2.16, 7.92, 20.54], [-2.16, 7.05, 23.04], [-2.16, 4.39, 23.04], [-0.01, 10.6, 24.29], [0.0, 7.95, 24.22], [0.04, 7.09, 26.7], [0.03, 4.39, 26.81], [2.15, 10.24, 27.46], [2.18, 7.78, 28.02], [0.1, 2.14, 52.85], [-2.38, 8.86, 51.28], [0.11, 2.14, 49.72], [-2.38, 8.87, 46.66], [0.1, 2.15, 45.1], [-2.38, 8.87, 43.54], [0.1, 2.15, 40.42], [-2.38, 8.87, 38.86], [0.1, 2.15, 37.29], [-3.51, 7.47, 34.11], [3.3, 7.79, 32.56], [-3.54, 7.47, 31.0], [-1.75, 7.18, 52.85], [0.09, 6.85, 51.28], [-1.75, 7.17, 49.72], [0.09, 6.85, 46.66], [-1.76, 7.18, 45.1], [0.09, 6.85, 43.54], [-1.75, 7.19, 40.42], [0.09, 6.86, 38.86], [-1.75, 7.19, 37.29], [-1.04, 5.46, 34.11], [-2.88, 5.78, 32.54], [-1.04, 5.45, 30.98], [-0.52, 13.22, 52.85], [-3.0, 5.84, 51.28], [-0.51, 13.22, 49.72], [-3.0, 5.85, 46.66], [-0.52, 13.22, 45.1], [-3.0, 5.85, 43.54], [-0.52, 13.23, 40.42], [-3.0, 5.85, 38.86], [-0.52, 13.23, 37.29], [0.2, 11.5, 34.11], [2.69, 4.77, 32.56], [0.2, 11.49, 30.98], [-2.37, 4.15, 52.85], [-0.53, 3.83, 51.28], [-2.37, 4.15, 49.72], [-0.53, 3.83, 46.66], [-2.37, 4.16, 45.1], [-0.53, 3.83, 43.54], [-2.37, 4.17, 40.42], [-0.53, 3.84, 38.86], [-2.37, 4.16, 37.29], [2.67, 9.49, 34.12], [0.83, 9.81, 32.55], [2.67, 9.49, 31.0], [-1.13, 10.2, 52.85], [0.71, 9.87, 51.28], [-1.13, 10.19, 49.72], [0.71, 9.87, 46.66], [-1.14, 10.2, 45.1], [0.71, 9.88, 43.54], [-1.14, 10.21, 40.42], [0.71, 9.88, 38.86], [-1.13, 10.21, 37.29], [-0.42, 8.47, 34.11], [-2.26, 8.79, 32.54], [-0.41, 8.48, 30.99], [1.34, 8.18, 52.85], [3.19, 7.85, 51.28], [1.34, 8.18, 49.72], [3.18, 7.86, 46.66], [1.34, 8.19, 45.1], [3.18, 7.86, 43.54], [1.34, 8.19, 40.42], [3.18, 7.87, 38.86], [1.34, 8.19, 37.29], [2.05, 6.46, 34.12], [0.21, 6.79, 32.55], [2.05, 6.45, 31.01], [0.72, 5.16, 52.85], [2.57, 4.83, 51.28], [0.72, 5.16, 49.72], [2.56, 4.84, 46.66], [0.72, 5.17, 45.1], [2.56, 4.84, 43.54], [0.72, 5.17, 40.42], [2.56, 4.85, 38.86], [0.72, 5.17, 37.29], [1.44, 3.43, 34.11], [-0.41, 3.77, 32.55], [1.44, 3.44, 30.98]], "largest_force_eV_per_A": 0.015}, "notes_on_the_results": {"warnings": ["The joined cell has rearranged, moving an atom of S in WS₂ by 1.8 Å, and another search could end elsewhere.", "Alone, the slab of WS₂ has rearranged, moving an atom of S by 1.7 Å, much as in the joined cell. Its bare levels are that slab's, and the work is measured against it."]}, "run_times": ["structure search with the learned potential PET-MAD and D3 (132 atoms): 169 s on 16 vCPUs (AMD EPYC).", "r²SCAN+rVV10 potentials and edges of a bulk crystal in our DFT code, 2 runs (4 to 6 atoms): 6 to 7 s each on 16 vCPUs (AMD EPYC).", "HSE06 band edges of a bulk crystal in our DFT code, 2 runs (4 to 6 atoms): 10 to 26 s each on 16 vCPUs (AMD EPYC, Intel Xeon).", "r²SCAN+rVV10 relaxation of a slab in our DFT code, 3 runs (48 to 132 atoms): 43 to 225 s each on 16 vCPUs (AMD EPYC).", "r²SCAN+rVV10 single point of a slab in our DFT code, 3 runs (48 to 132 atoms): 55 to 484 s each on 16 vCPUs (AMD EPYC, Intel Xeon)."]}